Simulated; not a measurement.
{"capacitor": "A film of polar (Pca2₁) Hf₀.₅Zr₀.₅O₂ (111), 6 cation planes thick, at the polar bulk's lattice, between Pt(111) electrodes, polarised upwards, with one O vacancy just under cation plane 2 (by its place in the cubic fluorite), on a site that is threefold in the bulk", "model": "It's a periodic stack at 0 K, which starts as one domain with abrupt, coherent interfaces, though the search may move their outermost anions. One slab of the electrode joins the film's top to the next image's bottom, which shorts the capacitor. The cell's area is 45.3 Å², each plane has 4 of the film's cations, and the electrodes are strained onto it. The alloy is one ordered arrangement, with the same composition in every layer, so its gap can differ from a random alloy's. Unless a change is named, the film starts stoichiometric, with each face ending in a whole plane of O, one for each outermost cation. Its polar axis is at about 55° to its normal. Polarisation is counted from the cubic fluorite's, with every O kept between its two planes of cations.", "method": "Plane-wave PAW DFT in VASP 6.6.1 at 520 eV, with 4 irreducible k-points, Gaussian smearing of 0.15 eV and no spin. For each face the learned potential PET-MAD proposed structures, from a basin-hopping search of the registry and the outermost atoms' places, at one orientation of the electrode. Where it found several low ones, they were ranked by three DFT steps each, in a film of 4 cation planes whose middle was held as in the bulk. The whole stack's atoms and its third cell vector were then relaxed in r²SCAN+rVV10, with PET-MAD proposing the steps. Every other method is a single point on that structure. In that relaxed stack PET-MAD tried 2 anions to take. After three DFT steps its best starts had -1.30 eV (where the defect left its sort of site), 0.00 eV and 0.77 eV (from the unrelaxed site) over the one that was relaxed in r²SCAN+rVV10, as a neutral cell. The defect repeats every 45 Å² (2.2×10¹⁴ cm⁻²), with its nearest image 7.1 Å away. A defect can trade electrons with the electrodes, and a charged one is then a sheet of charge, which can cost more than a dilute one would. The O goes to O₂ at 0 K, with no zero-point energy or correction of the molecule's binding. Where atoms took each other's sites, the defect is given where it ended. The emptied site is carried with the cation planes beside it. The bands' shifts are those of the electrostatic potential at the cations. A barrier is the distance from the Fermi level to the film's band edge, extrapolated to its outermost cations along the straight line of the electrostatic potential at its middle's atoms, whose slope is the field. In a polar (001) fluorite that line is fitted with a tail from each face, which falls to 31% a plane, so its field is the one that the middle would have without the faces' distortions. r²SCAN+rVV10's edges are those of a crystal that repeats the film's middle, on a Γ-centred mesh and without spin–orbit coupling. A layer's offset is null where it lacks a fifth or more of the bulk's anions.", "known_errors": "These energies have no measured values to be checked against. Faces of nearly the same energy can have very different barriers, and the search can miss a lower one. Between HfO₂, Hf₀.₅Zr₀.₅O₂ and ZrO₂ on one electrode, beyond the usual shift between those films, 30% of the barriers differed by over 0.25 eV (14% of their mean), and the worst by 2.5 eV, which can reverse the change on switching. So such a difference may come from the face that was found, and not from the film or electrode.", "numerical_checks": "The relaxation took 8 DFT points, and left a largest force of 0.024 eV/Å. A single point with spin ended with no moment over 0.05 µB.", "doubts": ["Some of these results are doubtful; see the notes after them."], "the_film's_bulk": {"lattice": "stress-free", "atoms_in_its_cell": 12, "that_cell's_r²SCAN+rVV10_edges_A": [5.245, 5.035, 5.057], "angles_deg": [90.0, 90.0, 90.0], "gaps_eV": {"r²SCAN+rVV10": 4.59, "PBEsol": 4.03, "LDA": 3.97, "RPBE": 4.14, "TASK": 5.33, "HSE06": 5.75}, "the_polar_phase's_r²SCAN+rVV10_polarisation_across_the_film_uC_per_cm2": 31.9, "its_PBEsol_optical_permittivity": 5.31}, "the_electrodes": {"crystal": "fcc Pt", "face": "Pt(111)", "r²SCAN+rVV10_bulk_a_b_c_A": [3.935, 3.935, 3.935], "principal_strains_to_fit_the_film_percent": [-0.5, -3.1], "atomic_planes": 5, "atoms_in_its_first_plane": {"Pt": 7}}, "energy_to_make_it_eV": {"r²SCAN+rVV10": 4.0, "PBEsol": 3.56, "LDA": 3.93, "RPBE": 3.32, "the_methods_agree_in_sign": "yes", "PBEsol_on_a_finer_k-mesh": 3.59}, "without_the_defect": {"outcome": "It stays polar, with 100% of the bulk's polarisation across its middle.", "r²SCAN+rVV10_barriers_at_the_bottom_and_top_eV": {"for_electrons": [2.4, 2.41], "for_holes": [2.19, 2.18]}, "r²SCAN+rVV10_upward_field_MV_per_cm": 0.1}, "r²SCAN+rVV10_surroundings": {"the_emptied_site": {"height_above_the_bottom_cation_plane_A": 1.99, "its_nearest_atoms_before_A": "Hf 2.05; Zr 2.12; Hf 2.15; O 2.53; O 2.67; O 2.73; O 2.80; O 2.81", "and_after_A": "O 1.56; O 1.96; Hf 2.07; O 2.10; Hf 2.22; Zr 2.43; O 2.75; O 2.77"}, "electrons_that_the_electrode's_own_atoms_gain_at_the_bottom_and_top_by_Bader": [0.91, 0.03], "cation_planes_from_the_bottom": {"height_A": [0.0, 2.98, 5.94, 8.9, 11.85, 14.78], "cations'_offset_above_their_layer's_anions_A": [-0.23, 0.15, 0.16, 0.19, 0.18, 0.25], "that_offset_in_the_bulk_A": [0.17, 0.17, 0.17, 0.17, 0.17, 0.17], "states_at_the_Fermi_level_per_eV_and_cation": [0.049, 0.0024, 9.9e-05, 0.00016, 0.0029, 0.044], "cations'_mean_Bader_charge_e": [2.59, 2.67, 2.67, 2.67, 2.67, 2.57], "that_offset_without_the_defect_A": [0.13, 0.17, 0.17, 0.17, 0.17, 0.23], "the_defect's_shift_of_the_bands_against_the_Fermi_level_eV": [-0.6, -0.51, -0.44, -0.27, -0.2, -0.12]}}, "r²SCAN+rVV10_structure": {"formula": "O47Hf12Zr12Pt35", "cell_A": [[-3.486, 6.227, 0.0], [-7.27, 0.0, 0.0], [-2.902, -3.381, 29.923]], "only_these_atoms_are_printed": "those within 4.5 Å of the defect", "the_emptied_site_x_y_z_A": [-5.12, 3.25, 1.99], "atoms_x_y_z_A": "O -7.71 3.99 -0.70; O -6.15 0.44 -0.68; O -3.75 3.71 -0.65; Zr -5.87 2.71 -0.25; Zr -7.69 5.99 0.06; O -2.25 0.64 0.08; Hf -2.00 2.76 0.09; Hf -4.04 5.64 0.10; O -4.52 1.73 0.92; O -7.45 2.03 0.92; O -9.37 4.82 0.92; O -5.66 4.33 1.00; O -2.33 2.64 2.17; O -4.10 5.84 2.18; O -7.43 5.86 2.23; Zr -9.46 4.93 2.94; Zr -7.82 1.64 2.95; Hf -3.99 1.61 2.97; O -5.95 0.83 3.03; Hf -5.80 4.90 3.04; O -7.43 3.59 3.45; O -4.01 3.83 3.68; O -2.26 0.66 3.81; O -4.54 1.68 4.93; O -7.45 1.57 5.16; O -5.96 4.76 5.21; Zr -4.18 3.56 5.88"}, "notes_on_the_results": {"doubts": ["In the capacitor that it's compared with, the bottom electrode's planes 1 and 2, counted from the film, slid over the next by up to 0.7 Å, out of its crystal's stacking.", "In the capacitor that it's compared with, the top electrode's planes 1 and 2, counted from the film, slid over the next by up to 0.7 Å, out of its crystal's stacking.", "The polar offset reversed at cation plane 1, so the energy includes that change in the film itself.", "Atoms near the defect ended up to 1.3 Å from their sites, so the energy includes their moving, and it may be spread over several sites.", "At one face or both, the electrode's atoms moved by a median of up to 0.8 Å against the film, so the energy includes its sliding or rearranging."]}, "run_times": ["r²SCAN+rVV10 relaxation of the film's bulk crystal in VASP (12 atoms): 830 s on 32 vCPUs (AMD EPYC).", "r²SCAN+rVV10, PBEsol, LDA, RPBE, TASK band edges of the film's bulk crystal in VASP (12 atoms): 117 s on 32 vCPUs (AMD EPYC).", "HSE06 band edges of the film's bulk crystal in VASP (12 atoms): 3,415 s on 32 vCPUs (AMD EPYC).", "r²SCAN+rVV10 Berry phases and PBEsol optical permittivity of the film's bulk crystal in VASP (12 atoms): 938 s on 32 vCPUs (AMD EPYC).", "r²SCAN+rVV10 relaxation of an electrode's bulk crystal in VASP (4 atoms): 309 s on 16 vCPUs (AMD EPYC).", "r²SCAN+rVV10 relaxation and single points of a molecule in VASP (2 atoms): 313 s on 16 vCPUs (AMD EPYC).", "search for an interface's structure with the learned potential PET-MAD, 2 runs (71 atoms): 346 to 408 s each on 32 vCPUs (AMD EPYC, Intel Xeon).", "first relaxation of a capacitor with the learned potential PET-MAD, 4 runs (83 to 107 atoms): 16 to 18 s each on 8 vCPUs (AMD EPYC).", "r²SCAN+rVV10 relaxation of a capacitor in VASP, with steps from PET-MAD, 9 runs (83 to 107 atoms): 1,013 to 4,377 s each on 32 vCPUs (AMD EPYC, Intel Xeon).", "search for a defect's site with the learned potential PET-MAD (107 atoms): 220 s on 32 vCPUs (AMD EPYC).", "r²SCAN+rVV10 single point of a capacitor in VASP, with Bader charges by critic2, 2 runs (106 to 107 atoms): 837 to 1,008 s each on 32 vCPUs (AMD EPYC, Intel Xeon).", "PBEsol, LDA, RPBE single points of a capacitor in VASP, 2 runs (106 to 107 atoms): 1,207 to 1,374 s each on 32 vCPUs (AMD EPYC).", "PBEsol single point of a capacitor in VASP, 2 runs (106 to 107 atoms): 1,049 to 1,340 s each on 32 vCPUs (AMD EPYC, Intel Xeon).", "r²SCAN+rVV10 single point of a capacitor with spin in VASP, 2 runs (106 to 107 atoms): 2,189 to 2,291 s each on 32 vCPUs (AMD EPYC).", "TASK single point of a capacitor in VASP (107 atoms): 1,055 s on 32 vCPUs (AMD EPYC).", "r²SCAN+rVV10 band edges and Berry phase of a crystal that repeats the film's middle in VASP (12 atoms): 81 s on 32 vCPUs (AMD EPYC)."]}